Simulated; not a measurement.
{"reaction": "MoO(CH3O)3Cl + CH3OH → MoO(CH3O)4 + HCl", "what": "Protolysis in the gas: the CH3O of CH3OH takes the place of Cl on Mo, and that leaves with its H.", "about": "One reaction of two uncharged molecules in the gas. The first is a precursor for atomic layer or chemical vapour deposition, a fragment of one or the product of its earlier exchanges, and the other a co-reactant, etchant, by-product or radical that it may meet. Such reactions run where doses overlap, and are only analogues of those on a surface. The reaction was listed by rule, so the same pair may react faster in another way, and its molecules may never have been made. Each is taken as a monomer, though some, such as BH3 and many of Al's, dimerise. Formulas show which atoms are joined, and no multiple bonds.", "method": {"program": "PySCF 2.15.1, in Gaussian basis sets with density fitting. Elements beyond Kr have scalar-relativistic core potentials, and lighter ones no relativity.", "search": "The learned potential OrbMol-v2 searched each molecule's shapes, conformers and spins. It sought the path from random guesses with the bonds half made, and by drawing the free molecules together, and followed each saddle down on both sides. Isomers of one complex are taken to interconvert freely.", "structures": "The lowest few forms of each molecule and the lowest path's saddles were relaxed in ωB97X-D3(BJ), in def2-TZVP with def2-SVP on C and H. So were that path's intermediates, and the reactants' complex and the deepest one where the potential binds them by over 34 kJ/mol, in one whole spin. That functional also gave the harmonic vibrations (by finite differences), the dipoles, the Mayer bond orders and the Hirshfeld charges, whose free atoms are spherical, spin-restricted Hartree–Fock ones.", "energies": "Single points on those structures in def2-TZVPD, with no counterpoise correction. ωB97M-V is the main method, and each molecule has the spin that is lowest in it. Open shells are unrestricted, and so is a singlet saddle, pair's complex or molecule with a partly filled d shell, where ωB97X-D3(BJ) finds that lower. Those states were tested for stability only in that functional, from which the others start. The d⁰ molecules of Cr, Ru and Os were tested too, unless a doubt says otherwise, but are taken as open shells only where all four functionals prefer that by 8 kJ/mol or more, since exact exchange favours it. Other singlet molecules are restricted and untested. r²SCAN has no exact exchange, and usually puts barriers too low. Spin–orbit coupling is left out, but for the levels of free O, OH and halogen atoms, which are from separate first-order PBE0 runs in our DFT code.", "thermal_terms": "Ideal gases at 1 bar, of rigid rotors with unscaled harmonic vibrations, each in one conformer. The entropy of modes under about 100 cm⁻¹ is damped by Grimme's formula. All the methods share these terms.", "rates": "Transition-state theory from the free reactants over each saddle, with Eckart's tunnelling. That is in series with their meeting, as hard spheres 5 Å across, and with the products' parting, by detailed balance with such a meeting (or for a single product, with its falling apart at kT/h). They're forward rates, in the limit of high pressure, with any complex in a steady state. An error of 10 kJ/mol changes one eightfold at 300 °C. The shared entropies' error can be tenfold too, and isn't in the spread."}, "known_errors": ["Against measurements on small molecules, ωB97M-V missed three of our five marks. Its reaction enthalpies are off by 7 kJ/mol on average (8%) in 27 cases with no transition metal, which passed, and by 20 (24%) in 14 with one, which missed. Its 16 rates of abstraction are off threefold on average, which passed. Its 12 other rates are off twentyfold, and their changes between like cases by 106%, which missed. The worst are its only two of transition metals: Ti(NMe2)4 with NH3 is ten million times too slow, for no known reason, and Fe(CO)4 with H2, which changes spin, 20,000 times too fast. Its 20 activation energies are off by 7 kJ/mol (42%), which missed. In that order CCSD(T), which lacks that Ti case, is off by 6%, 16%, elevenfold, eightfold and 21%. Four more cases have no calculated rate. Nearly all the rates are of silanes and germanes, and none is of Mo, W, Ru, Rh or Ir, nor of an exchange between centres, a silylation, an addition to an oxo or a transfer of O.", "In 47 random cases with a rate, most of them small, a separate search from other random starts gave one over ten times higher in 1 (2%), by 300,000 times, and over ten times lower in 2.", "DFT refines only the potential's lowest saddle for a stage, unless that fails. "], "molecules": {"MoO(CH3O)3Cl": {"spin": "singlet", "reacting_bonds": ["Mo–Cl 2.35 Å, order 0.90"], "charges_e": ["Mo +0.95"], "dipole_D": 4.03, "symmetry_number": 1}, "CH3OH": {"spin": "singlet", "reacting_bonds": ["H–O 0.96 Å, order 0.98"], "dipole_D": 1.78, "symmetry_number": 1}, "MoO(CH3O)4": {"spin": "singlet", "reacting_bonds": ["Mo–O 1.90 Å, order 0.88"], "charges_e": ["Mo +1.00"], "dipole_D": 3.22, "symmetry_number": 2}, "HCl": {"spin": "singlet", "reacting_bonds": ["H–Cl 1.28 Å, order 0.99"], "dipole_D": 1.26, "symmetry_number": 1}}, "reaction_enthalpy_at_298_K_kJ_mol": {"ωB97M-V": 23.9, "PW6B95-D3(BJ)": 28.9, "PBE0-D3(BJ)": 30.5, "r²SCAN-D4": 23.3, "range": "7.2 kJ/mol, 27% of their mean size", "signs": "agree"}, "of_which_zero_point_kJ_mol": -10.6, "reaction_entropy_at_298_K_J_mol_K": -29.3, "ωB97M-V_reaction_free_energy_at_1_bar_kJ_mol": {"100 °C": 35.0, "200 °C": 38.0, "300 °C": 40.9, "400 °C": 43.8}, "paths": [{"whole_spin": "singlet", "tries": 224, "path": "The lowest found. A lower one may exist.", "stages": [{"saddle_between": "the reactants' complex and the products' complex, by descents on the potential, whose saddle is like this one", "imaginary_mode_cm-1": "189i", "enthalpy_over_the_free_reactants_at_298_K_kJ_mol": {"ωB97M-V": 0.3, "PW6B95-D3(BJ)": 3.9, "PBE0-D3(BJ)": -0.2, "r²SCAN-D4": -9.4, "range": "13.3 kJ/mol, of values near zero", "signs": "differ"}, "of_which_zero_point_kJ_mol": -6.7, "entropy_at_298_K_J_mol_K": -175.5, "parting": ["Mo–Cl 3.32 Å, order 0.20", "H–O 1.40 Å, order 0.21"], "forming": ["Mo–O 2.00 Å, order 0.66", "H–Cl 1.41 Å, order 0.72"], "charge_on_the_first_reactants_atoms_e": 0.02, "structure_Å": "Mo 0.00 0.00 0.00; C 0.07 -1.81 -2.37; H -0.79 -2.37 -1.95; H -0.06 -1.69 -3.46; H 0.99 -2.38 -2.17; O 0.13 -0.53 -1.78; C -1.21 -2.64 1.10; H -0.67 -3.48 0.63; H -2.28 -2.89 1.17; H -0.81 -2.46 2.11; O -1.08 -1.47 0.32; C 2.88 0.61 -0.66; H 3.44 0.00 0.06; H 3.42 1.55 -0.86; H 2.77 0.04 -1.61; O 1.60 0.94 -0.17; Cl 2.14 -2.42 0.75; O -1.05 1.27 0.10; C 1.24 0.57 2.68; H 1.33 0.17 3.70; H 2.24 0.80 2.28; H 0.65 1.50 2.71; O 0.59 -0.41 1.87; H 1.42 -1.47 1.51"}], "lowest_complexes_found": [{"what": "the reactants' complex", "enthalpy_over_the_free_reactants_at_298_K_kJ_mol": {"ωB97M-V": -56.5, "PW6B95-D3(BJ)": -50.5, "PBE0-D3(BJ)": -46.8, "r²SCAN-D4": -50.7, "range": "9.7 kJ/mol, 19% of their mean size", "signs": "agree"}, "entropy_at_298_K_J_mol_K": -167.7, "parting": ["Mo–Cl 2.42 Å, order 0.87", "H–O 0.97 Å, order 0.93"], "forming": ["Mo–O 2.44 Å, order 0.27", "H–Cl 2.48 Å, order 0.04"], "charge_on_the_first_reactants_atoms_e": -0.12}]}], "rates": {"°C": [100, 200, 300, 400], "log10_rate_constant_cm3_per_molecule_and_s": {"ωB97M-V": [-15.7, -15.6, -15.4, -15.3], "PW6B95-D3(BJ)": [-16.2, -16.0, -15.8, -15.6], "PBE0-D3(BJ)": [-15.8, -15.5, -15.4, -15.3], "r²SCAN-D4": [-14.6, -14.5, -14.6, -14.6], "range": [1.6, 1.5, 1.2, 1.0]}, "ωB97M-V_log10_chance_per_collision": [-6.3, -6.2, -6.2, -6.1], "ωB97M-V_limited_at_300_°C_by": "a saddle", "ωB97M-V_tunnelling_factor_at_the_highest_saddle": [1.0, 1.0, 1.0, 1.0]}, "run_times": ["search over shapes, conformers and spins, with the learned potential OrbMol-v2, 4 runs (2 to 22 atoms): 10 to 114 s each on 4 vCPUs (AMD EPYC, Intel Xeon).", "ωB97X-D3(BJ) relaxations and vibrations, and single points in four functionals, in PySCF (18 atoms): 1,987 s on 8 vCPUs (Intel Xeon).", "ωB97X-D3(BJ) relaxations and vibrations, and single points in four functionals, in PySCF, 2 runs (2 to 6 atoms): 8 to 31 s each on 4 vCPUs (AMD EPYC).", "ωB97X-D3(BJ) relaxations and vibrations, and single points in four functionals, in PySCF (22 atoms): 3,289 s on 16 vCPUs (AMD EPYC).", "search for a reaction's path, with the learned potential OrbMol-v2, 2 runs (24 atoms): 1,217 to 1,218 s each on 16 vCPUs (AMD EPYC).", "ωB97X-D3(BJ) saddle search and vibrations, and single points in four functionals, in PySCF (24 atoms): 2,420 s on 16 vCPUs (Intel Xeon).", "ωB97X-D3(BJ) relaxation of a complex, its vibrations, and single points in four functionals, in PySCF (24 atoms): 4,831 s on 16 vCPUs (AMD EPYC)."]}